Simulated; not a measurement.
{"material": "amorphous Ge₃₁Se₆₉", "family": "chalcogenide glasses", "design": {"Ge": 31, "As": 0, "Sb": 0, "Si": 0, "Ga": 0, "chalcogens": {"Se": 100}}, "nominal_atomic_percent": {"Ge": 31, "Se": 69.0}, "method": "One small cell of this glass, which a learned potential quenched from the melt. r²SCAN-D3 in the DFT code relaxed the atoms without spin, in a cell whose volume the potential had set, and HSE06 was run on the result. A gap lies between a cell's highest filled and lowest empty levels at Γ. The gap without tail states leaves about four orbitals per hundred atoms out of each band. The formation energy is from the elements' crystals, with no correction. The quench is many orders of magnitude faster than any real melt's, and the glass has no hydrogen or pores, so a deposited film may be denser or lighter. This composition may crystallise or unmix when it is really melted. In tests r²SCAN-D3 lowered the potential's resting cells by 20 to 75 meV/atom, so the potential's structures are approximate.", "check_against_measurements": "None of these values has been checked against measurements.", "atoms_in_the_cell": {"Ge": 25, "Se": 55}, "shows_crystalline_order": false, "formation_energy_ev_per_atom": -0.17, "r2scan_gap_ev": 0.992, "r2scan_gap_without_tail_states_ev": 1.687, "hse06_gap_ev": 1.497, "hse06_gap_without_tail_states_ev": 2.25, "relaxation": {"converged": true, "steps": 17, "energy_change_ev": -2.478, "largest_force_left_ev_per_angstrom": 0.035}, "structure_from_the_learned_potential": {"cubic_cell_side_angstrom": 13.812, "positions_angstrom": {"Ge": [[7.365, 5.197, 4.008], [12.895, 5.761, 4.406], [4.604, 12.63, 1.759], [4.864, 7.271, 2.724], [12.113, 4.744, 0.966], [11.255, 3.043, 7.048], [7.288, 5.781, 0.42], [0.856, 2.957, 2.291], [10.175, 11.547, 3.936], [5.648, 3.821, 11.861], [2.675, 12.895, 8.935], [4.655, 11.437, 10.833], [2.967, 4.877, 4.532], [12.304, 1.387, 9.468], [2.01, 8.716, 10.915], [3.08, 5.315, 10.682], [1.665, 0.1, 2.478], [3.781, 2.754, 9.07], [12.527, 8.953, 3.764], [12.192, 4.507, 9.662], [1.819, 8.314, 4.155], [10.506, 5.879, 12.483], [6.98, 12.433, 13.583], [10.727, 11.338, 7.095], [0.059, 10.188, 8.999]], "Se": [[0.408, 9.968, 5.093], [2.726, 1.136, 7.745], [9.812, 12.865, 8.718], [8.658, 4.911, 5.997], [11.531, 7.002, 0.49], [2.987, 13.096, 11.266], [8.828, 5.672, 2.196], [2.354, 12.062, 1.267], [6.106, 2.848, 8.509], [1.51, 6.573, 11.887], [4.69, 3.61, 5.611], [11.653, 6.61, 10.547], [4.134, 9.333, 11.825], [3.364, 2.942, 11.55], [5.042, 13.277, 4.027], [2.731, 4.802, 8.416], [12.493, 5.051, 7.329], [6.242, 3.662, 0.319], [9.238, 12.686, 0.54], [5.928, 10.799, 1.119], [11.734, 9.47, 8.212], [0.603, 4.506, 0.55], [10.79, 3.622, 13.165], [6.071, 3.225, 3.715], [1.476, 13.525, 4.821], [3.425, 5.45, 2.294], [1.742, 8.554, 8.557], [6.247, 7.175, 4.626], [3.646, 9.277, 3.02], [9.004, 10.444, 5.689], [10.297, 2.917, 9.362], [11.288, 10.276, 2.251], [8.263, 6.421, 12.144], [0.241, 7.464, 2.524], [11.82, 12.537, 5.331], [5.299, 6.02, 11.04], [4.455, 11.408, 8.466], [5.571, 0.446, 0.321], [8.781, 13.158, 2.799], [6.961, 11.985, 11.252], [0.596, 12.234, 7.969], [3.011, 1.991, 1.992], [11.636, 4.041, 3.157], [1.015, 3.488, 4.664], [3.317, 12.085, 5.07], [12.805, 1.274, 7.132], [13.754, 2.95, 10.577], [2.457, 6.794, 5.844], [5.854, 7.627, 0.61], [7.127, 2.467, 10.619], [0.22, 10.209, 11.368], [9.447, 2.738, 5.575], [11.082, 7.461, 4.805], [13.369, 0.996, 1.922], [11.566, 13.097, 10.294]]}}, "structure_relaxed_by_dft": {"cubic_cell_side_angstrom": 13.812, "positions_angstrom": {"Ge": [[7.431, 5.094, 4.157], [12.784, 5.874, 4.466], [4.879, 12.443, 1.918], [4.824, 7.186, 2.859], [12.044, 4.724, 0.994], [11.321, 3.106, 7.383], [7.204, 5.815, 0.535], [0.87, 2.748, 2.202], [10.4, 11.824, 3.601], [5.682, 3.862, 11.879], [2.683, 12.952, 9.037], [4.582, 11.45, 10.915], [2.784, 4.796, 4.545], [12.46, 1.112, 9.716], [1.812, 8.794, 10.869], [3.058, 5.379, 10.713], [1.764, 13.767, 2.446], [3.722, 2.785, 9.059], [12.53, 9.015, 3.526], [12.687, 4.793, 9.813], [1.746, 8.323, 4.107], [10.447, 5.902, 12.4], [7.128, 12.344, 13.594], [10.684, 11.663, 6.756], [13.697, 10.31, 8.94]], "Se": [[0.393, 10.049, 4.943], [2.794, 1.124, 7.73], [9.6, 13.025, 8.39], [8.791, 5.026, 6.087], [11.628, 6.972, 0.349], [2.919, 13.135, 11.375], [8.778, 5.456, 2.241], [2.606, 11.828, 1.445], [6.07, 3.04, 8.591], [1.437, 6.621, 11.873], [4.598, 3.684, 5.695], [11.039, 6.587, 10.262], [3.92, 9.331, 11.834], [3.348, 3.029, 11.515], [5.263, 13.157, 4.167], [2.46, 4.737, 8.509], [12.234, 5.24, 7.257], [6.278, 3.629, 0.295], [9.425, 12.963, 0.122], [6.402, 10.733, 1.35], [11.67, 9.746, 7.846], [0.523, 4.318, 0.516], [10.746, 3.652, 13.104], [6.059, 3.142, 3.973], [1.702, 13.662, 4.817], [3.391, 5.382, 2.371], [1.561, 8.65, 8.526], [6.223, 7.031, 4.723], [3.786, 9.225, 3.349], [9.027, 10.795, 5.276], [10.793, 2.949, 9.739], [11.526, 10.519, 1.978], [8.189, 6.625, 12.359], [0.299, 7.581, 2.356], [11.912, 12.873, 5.099], [5.332, 6.033, 10.989], [4.475, 11.482, 8.546], [5.594, 0.253, 0.339], [9.294, 13.581, 2.369], [6.924, 11.739, 11.311], [0.597, 12.369, 8.05], [3.023, 1.857, 1.751], [11.537, 3.996, 3.14], [0.876, 3.387, 4.505], [3.418, 12.121, 5.141], [12.868, 1.345, 7.346], [0.285, 1.343, 11.219], [2.2, 6.719, 5.807], [5.562, 7.491, 0.659], [6.944, 2.322, 10.636], [13.759, 10.185, 11.329], [9.446, 2.754, 5.98], [10.956, 7.628, 4.482], [13.384, 0.761, 2.028], [11.14, 12.946, 10.135]]}}, "run_times": ["a learned potential's quench at 0.5 K/ps in LAMMPS, 4 melts to a run, 4 runs (400 atoms): 5,438 to 5,579 s each on 4 vCPUs (AMD EPYC).", "a learned potential's quench of 6 small cells in LAMMPS (81 atoms): 203 s on 4 vCPUs (AMD EPYC).", "r²SCAN-D3 relaxation, 6 runs (80 to 81 atoms): 71 to 384 s each on 16 vCPUs (AMD EPYC).", "r²SCAN-D3 single point, 6 runs (80 to 81 atoms): 11 to 34 s each on 16 vCPUs (AMD EPYC, Intel Xeon).", "HSE06 single point, 6 runs (80 to 81 atoms): 32 to 120 s each on 16 vCPUs (AMD EPYC, Intel Xeon)."]}